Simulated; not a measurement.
{"formula": "La4Ga2Ge5", "space_group": "P2/m", "property": "Bader charges", "method": {"name": "r²SCAN, with Bader's analysis of the density", "program": "our DFT code", "known_error": "In our tests on over 100 crystals, our DFT code's and VASP's mean charges of an element differed by 0.01 e in the median, and by about 0.3 e at most, in perchlorates, where our DFT code's match a calculation with all the electrons."}, "notes": ["Sites are numbered by element in the order of the structure's list, and are given only where an element's atoms differ by 0.05 e or more.", "A Bader charge is not an oxidation state: in a salt it's usually smaller, and in an alloy it also counts how the atoms share the space.", "Our own script averages the atoms' charges, and gives any maximum of the density on a bond between two like atoms of a non-metal or metalloid to those atoms.", "Electrons between the atoms, as in an electride, count as an atom's unless the density has a maximum there."], "structure": {"cell": {"a": 7.225, "b": 4.499, "c": 8.29, "beta": 91.55}, "sites": [["La", "2m", 0.2436, 0, 0.3717], ["La", "2m", 0.2645, 0, 0.8694], ["Ga", "2n", 0.4131, 0.5, 0.6246], ["Ge", "1b", 0, 0.5, 0], ["Ge", "2n", 0.0666, 0.5, 0.646], ["Ge", "2n", 0.3925, 0.5, 0.1195]], "relaxed_in": "r²SCAN", "starting_structure": "a guess, made by putting other elements into a known structure and scaling its cell"}, "values": {"mean_charges_e": {"La": 1.43, "Ga": -0.59, "Ge": -0.9}, "charges_of_unlike_sites_e": {"Ge1": -0.68, "Ge2": -0.94, "Ge3": -0.97}, "mean_basin_volumes_Å3": {"La": 23.8, "Ga": 21.9, "Ge": 26.1}}, "ground_state": {"method": "r²SCAN", "program": "our DFT code", "energy_above_hull_meV_per_atom": 35, "magnetic_order": "none"}, "run_times": {"this_property": ["Our DFT code, r²SCAN single point with Bader charges (11 atoms, 320 k-points): 23 s on 16 vCPUs (Intel Xeon)."]}}